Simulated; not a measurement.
{"title": "N dissolved in Ni₃Al, between its sites and at its vacancies", "series": ["Light impurities in Ni₃Al, at Al vacancies", "Light impurities in Ni₃Al, at Ni vacancies", "Light impurities in Ni₃Al, between the sites", "N in intermetallic compounds, at vacancies", "N in intermetallic compounds, between the sites"], "method": "Plane-wave PAW DFT in VASP 6.6.1, in a neutral periodic cell of the ideal crystal, of fixed size, with no spin–orbit coupling. The supercells have no spin, though PBEsol tested the guest's main structures for a moment. The learned potentials PET-MAD-S 1.6 and PET-OMat-S 1.0 proposed structures and shaped the optimiser's steps, and give none of the values. r²SCAN relaxed them with quicker settings: a coarse 2×2×2 k-mesh, a smearing of 0.2 eV, a cutoff of 400 eV, and softer PAW datasets, some with fewer semicore shells. Those also gave the guest's force constants, by central differences with the host held still. Its final energies are single points at 500 eV, with the recommended or harder datasets, on a 6×6×6 mesh in the coarse mesh's density (Harris's energy), extrapolated from a smearing of 0.1 eV to none. For those each structure was given any symmetry that it had within 0.1 Å, and stretched to those datasets' lattice, which was relaxed at 800 eV. r²SCAN+rVV10, PBEsol and RPBE gave single points at those structures on the coarse mesh, stretched to each one's own lattice (for r²SCAN+rVV10 only to first order, by the pressure), and take r²SCAN's correction for the mesh and its force constants. Each relaxed its own gases and elements.", "search": "Each potential relaxed the guest from starts all over the crystal and within 2.8 Å of each vacancy, and shook the lowest forms. Forms with a neighbour of another element in the vacancy, and the guest at that neighbour's site, were also sought. r²SCAN screened the unlike low ones by single points, and relaxed the likeliest. A lower form can be missed, and the guest meets no other defect or guest. Twenty random cases were searched again, harder and from another seed but with the same potentials. They gave no lower interstitial, and one trap that was 0.04 eV lower. ", "definitions": "A solution energy is that of putting one guest atom in the crystal, in the lowest form found, and is positive where that costs energy. It's static unless it has the zero-point energies, of the guest and the gas alone. At a vacancy the guest may take the empty site or lie beside it, and the removed atom joins its own pure element (face-centred cubic Al; face-centred cubic Ni), so those energies are lower in a crystal that is poor in that element, and the sites are not for one equilibrium. A binding energy is that gained when an interstitial guest meets a vacancy that is already there. A solubility is the guests per host atom in equilibrium with 1 bar of each named gas, for an ideal gas and guests that don't meet. Above about −2 it only says how far the guest's activity must fall for the solution to be dilute, and any compound that the guest forms with the host would cap it. Values at a temperature count the guest's own harmonic vibrations and its equivalent places, but not the host's vibrations, expansion, melting or changes of phase, which can be worth a decade or two. A relaxation volume is the defect's swelling of the crystal at a fixed shape: the rise in the cell's pressure times its volume, over the bulk modulus for an even scaling of the perfect crystal. A free crystal's can differ much where the crystal is anisotropic or its atoms shift under pressure, and a small one even in sign. The strain energy is roughly what the even swelling would release, and hasn't been taken off.", "known_errors": "We found no sound measurement for this sort of guest and host, so these values are unchecked. In tests, a still finer mesh moved solution and binding energies by up to 0.07 eV (6%) in eight cases, harder datasets at 600 eV by up to 0.04 eV (1%) in six, and a self-consistent density moved five solution energies by up to 0.03 eV (1%). Seventeen metals' vacancies were within 3% of a second program's. The fine mesh's own correction can be 0.6 eV (20 to 60%), so the other methods, which borrow it, aren't wholly independent. The cell's size wasn't tested. Relaxation volumes come from the coarse mesh, and were up to 12% off for five interstitials, and probably about 20% for copper's vacancy, though one doubtful test gave 50%.", "doubts": ["With spin, r²SCAN makes this crystal ferromagnetic. These runs leave that out."], "host": {"name": "Ni₃Al", "structure": "Cu₃Au type", "space_group": "Pm-3m (221)", "r²SCAN lattice constants, Å": [3.523, 3.523, 3.523], "r²SCAN bulk modulus, under a uniform stretch with no relaxation, GPa": 203, "supercell": "108 sites, about 11 Å or more from their images", "formation energy, eV per atom": {"r²SCAN": -0.42, "r²SCAN+rVV10": -0.41, "PBEsol": -0.45, "RPBE": -0.42}, "r²SCAN mean Bader charges, e": {"Ni": -0.68, "Al": 2.03}}, "forms": {"as an interstitial": {"solution energy, eV": {"from N₂ gas": {"static": {"r²SCAN": -0.27, "r²SCAN+rVV10": -0.39, "PBEsol": -0.65, "RPBE": 0.17}, "with zero-point energies": {"r²SCAN": -0.23, "r²SCAN+rVV10": -0.34, "PBEsol": -0.6, "RPBE": 0.21}}, "from NH₃, leaving H₂": {"static": {"r²SCAN": 0.72, "r²SCAN+rVV10": 0.61, "PBEsol": 0.58, "RPBE": 0.99}, "with zero-point energies": {"r²SCAN": 0.32, "r²SCAN+rVV10": 0.21, "PBEsol": 0.19, "RPBE": 0.6}}}, "agreement": "r²SCAN, r²SCAN+rVV10, PBEsol and RPBE put the static solution energy from N₂ gas from -0.65 to 0.17 eV, a spread of 304% of r²SCAN's value, and differ on its sign.", "log₁₀ of the solubility in this form": {"under N₂": {"100 °C": {"r²SCAN": -1.8, "r²SCAN+rVV10": -0.3, "PBEsol": 3.2, "RPBE": -7.8}, "400 °C": {"r²SCAN": -3.4, "r²SCAN+rVV10": -2.5, "PBEsol": -0.6, "RPBE": -6.7}, "800 °C": {"r²SCAN": -4.0, "r²SCAN+rVV10": -3.5, "PBEsol": -2.3, "RPBE": -6.1}}, "under NH₃ and H₂": {"100 °C": {"r²SCAN": -5.1, "r²SCAN+rVV10": -3.6, "PBEsol": -3.3, "RPBE": -8.9}, "400 °C": {"r²SCAN": -2.6, "r²SCAN+rVV10": -1.8, "PBEsol": -1.6, "RPBE": -4.7}, "800 °C": {"r²SCAN": -1.3, "r²SCAN+rVV10": -0.8, "PBEsol": -0.7, "RPBE": -2.6}}}, "r²SCAN's lowest form": {"form": "The guest lies 1.76 Å from the nearest site, which is one of Ni.", "guest's nearest atoms' distances, Å": {"Ni": [1.83, 1.83, 1.83, 1.83, 1.83, 1.83]}, "guest's Bader charge, e": -1.06, "guest's Bader volume, Å³": 6.9, "quanta of the guest's vibrations, meV": [80, 80, 80], "relaxation volume, Å³": 8.4, "strain energy of the fixed cell, eV": 0.04, "atoms around the guest (x y z from it, Å)": "Ni 0.00 0.00 -1.83; Ni 0.00 -1.83 0.00; Ni -1.83 0.00 0.00; Ni 1.83 0.00 0.00; Ni 0.00 1.83 0.00; Ni 0.00 0.00 1.83; Al -1.81 -1.81 -1.81; Al 1.81 -1.81 -1.81; Al -1.81 1.81 -1.81; Al 1.81 1.81 -1.81; Al -1.81 -1.81 1.81; Al 1.81 -1.81 1.81; Al -1.81 1.81 1.81; Al 1.81 1.81 1.81"}}, "at the Al vacancy": {"lone vacancy's formation energy, eV": {"r²SCAN": 3.87, "r²SCAN+rVV10": 3.95, "PBEsol": 4.01, "RPBE": 3.52}, "solution energy, with the making of the vacancy, eV": {"from N₂ gas": {"static": {"r²SCAN": 3.2, "r²SCAN+rVV10": 3.15, "PBEsol": 2.82, "RPBE": 3.27}, "with zero-point energies": {"r²SCAN": 3.24, "r²SCAN+rVV10": 3.18, "PBEsol": 2.86, "RPBE": 3.32}}, "from NH₃, leaving H₂": {"static": {"r²SCAN": 4.19, "r²SCAN+rVV10": 4.14, "PBEsol": 4.05, "RPBE": 4.09}, "with zero-point energies": {"r²SCAN": 3.79, "r²SCAN+rVV10": 3.74, "PBEsol": 3.66, "RPBE": 3.7}}}, "binding energy, eV": {"static": {"r²SCAN": 0.39, "r²SCAN+rVV10": 0.42, "PBEsol": 0.54, "RPBE": 0.42}, "with zero-point energies": {"r²SCAN": 0.4, "r²SCAN+rVV10": 0.43, "PBEsol": 0.55, "RPBE": 0.42}}, "agreement": "r²SCAN, r²SCAN+rVV10, PBEsol and RPBE put the static binding energy from 0.39 to 0.54 eV, a spread of 38% of r²SCAN's value.", "log₁₀ of the vacancies per host atom that would trap half of the guests": {"100 °C": {"r²SCAN": -7.4, "r²SCAN+rVV10": -7.8, "PBEsol": -9.4, "RPBE": -7.7}, "400 °C": {"r²SCAN": -5.0, "r²SCAN+rVV10": -5.2, "PBEsol": -6.1, "RPBE": -5.2}, "800 °C": {"r²SCAN": -3.9, "r²SCAN+rVV10": -4.0, "PBEsol": -4.6, "RPBE": -4.0}}, "in r²SCAN": {"form": "The guest lies 1.74 Å from the nearest site, which is one of Ni. Site with no atom of its own within 0.7 Å: Ni (1.7 Å from the guest). An atom of Ni (3.1 Å from the guest) stands on a site of Al.", "guest's nearest atoms' distances, Å": {"Ni": [1.8, 1.8, 1.81, 1.81, 1.83]}, "guest's Bader charge, e": -0.99, "guest's Bader volume, Å³": 8.3, "quanta of the guest's vibrations, meV": [60, 85, 85], "relaxation volume, Å³": 2.4, "strain energy of the fixed cell, eV": 0.0, "atoms around the guest (x y z from it, Å)": "Ni -1.80 0.01 -0.02; Ni 0.01 -1.80 -0.02; Ni 1.81 0.02 -0.01; Ni 0.02 1.81 -0.01; Ni 0.01 0.01 -1.83; Al -1.75 -1.75 1.78; Al 1.78 -1.75 1.78; Al -1.75 1.78 1.78; Al 1.79 1.79 1.78; Ni -1.79 -1.79 -1.82; Al 1.82 -1.79 -1.82; Al -1.79 1.82 -1.82; Al 1.82 1.82 -1.82"}}, "at the Ni vacancy": {"lone vacancy's formation energy, eV": {"r²SCAN": 1.69, "r²SCAN+rVV10": 1.77, "PBEsol": 1.75, "RPBE": 1.5}, "solution energy, with the making of the vacancy, eV": {"from N₂ gas": {"static": {"r²SCAN": 0.98, "r²SCAN+rVV10": 0.93, "PBEsol": 0.71, "RPBE": 1.31}, "with zero-point energies": {"r²SCAN": 1.02, "r²SCAN+rVV10": 0.97, "PBEsol": 0.75, "RPBE": 1.35}}, "from NH₃, leaving H₂": {"static": {"r²SCAN": 1.97, "r²SCAN+rVV10": 1.93, "PBEsol": 1.94, "RPBE": 2.13}, "with zero-point energies": {"r²SCAN": 1.57, "r²SCAN+rVV10": 1.52, "PBEsol": 1.54, "RPBE": 1.74}}}, "binding energy, eV": {"static": {"r²SCAN": 0.44, "r²SCAN+rVV10": 0.46, "PBEsol": 0.39, "RPBE": 0.36}, "with zero-point energies": {"r²SCAN": 0.45, "r²SCAN+rVV10": 0.46, "PBEsol": 0.4, "RPBE": 0.37}}, "agreement": "r²SCAN, r²SCAN+rVV10, PBEsol and RPBE put the static binding energy from 0.36 to 0.46 eV, a spread of 23% of r²SCAN's value.", "log₁₀ of the vacancies per host atom that would trap half of the guests": {"100 °C": {"r²SCAN": -7.0, "r²SCAN+rVV10": -7.2, "PBEsol": -6.3, "RPBE": -5.9}, "400 °C": {"r²SCAN": -4.3, "r²SCAN+rVV10": -4.4, "PBEsol": -3.9, "RPBE": -3.7}, "800 °C": {"r²SCAN": -3.1, "r²SCAN+rVV10": -3.1, "PBEsol": -2.8, "RPBE": -2.7}}, "in r²SCAN": {"form": "The guest lies 1.71 Å from the nearest site, which is one of Ni. Site with no atom of its own within 0.7 Å: Ni (1.7 Å from the guest).", "guest's nearest atoms' distances, Å": {"Ni": [1.81, 1.81, 1.81, 1.81, 1.85]}, "guest's Bader charge, e": -1.0, "guest's Bader volume, Å³": 8.4, "quanta of the guest's vibrations, meV": [57, 85, 85], "relaxation volume, Å³": 4.0, "strain energy of the fixed cell, eV": 0.01, "atoms around the guest (x y z from it, Å)": "Ni 0.00 -1.80 0.05; Ni -1.80 0.00 0.05; Ni 1.80 0.00 0.05; Ni 0.00 1.80 0.05; Ni 0.00 0.00 1.85; Al -1.77 -1.77 -1.75; Al 1.77 -1.77 -1.75; Al -1.77 1.77 -1.75; Al 1.77 1.77 -1.75; Al -1.81 -1.81 1.86; Al 1.81 -1.81 1.86; Al -1.81 1.81 1.86; Al 1.81 1.81 1.86"}}}, "run_times": ["a perfect crystal, relaxed in r²SCAN in VASP, 4 runs (1 to 4 atoms): 50 to 210 s each on 32 vCPUs (AMD EPYC, Intel Xeon).", "a perfect crystal, relaxed in PBEsol in VASP, 3 runs (1 to 4 atoms): 27 to 46 s each on 32 vCPUs (AMD EPYC, Intel Xeon).", "a perfect crystal, relaxed in RPBE in VASP, 3 runs (1 to 4 atoms): 27 to 111 s each on 32 vCPUs (AMD EPYC, Intel Xeon).", "a perfect crystal, relaxed in r²SCAN+rVV10 in VASP, 3 runs (1 to 4 atoms): 52 to 128 s each on 32 vCPUs (AMD EPYC, Intel Xeon).", "a reference gas, relaxed in r²SCAN in VASP, with its vibrations, 3 runs (2 to 4 atoms): 197 to 542 s each on 16 vCPUs (AMD EPYC).", "a reference gas, relaxed in PBEsol in VASP, with its vibrations, 3 runs (2 to 4 atoms): 131 to 211 s each on 16 vCPUs (AMD EPYC).", "a reference gas, relaxed in RPBE in VASP, with its vibrations, 3 runs (2 to 4 atoms): 90 to 210 s each on 16 vCPUs (AMD EPYC).", "a reference gas, relaxed in r²SCAN+rVV10 in VASP, with its vibrations, 3 runs (2 to 4 atoms): 550 to 1,448 s each on 16 vCPUs (AMD EPYC).", "single points in r²SCAN and r²SCAN+rVV10 in VASP, with Bader charges by critic2, and r²SCAN's levels on the fine mesh, 7 runs (107 to 109 atoms): 1,655 to 5,216 s each on 32 vCPUs (AMD EPYC, Intel Xeon).", "a PBEsol single point in VASP, on the coarse mesh, 7 runs (107 to 109 atoms): 459 to 1,047 s each on 16 vCPUs (AMD EPYC, Intel Xeon).", "a RPBE single point in VASP, on the coarse mesh, 7 runs (107 to 109 atoms): 549 to 1,154 s each on 16 vCPUs (AMD EPYC, Intel Xeon).", "a search for forms and paths with the learned potential PET-MAD-S 1.6, which only proposes structures (109 atoms): 2,366 s on 8 vCPUs (AMD EPYC).", "a search for forms and paths with the learned potential PET-OMat-S 1.0, which only proposes structures (109 atoms): 1,061 s on 8 vCPUs (AMD EPYC).", "the choice of the next runs, with any further paths from the learned potential PET-MAD-S 1.6, 9 runs: 2 to 5 s each on 4 vCPUs (AMD EPYC, Intel Xeon).", "a r²SCAN single point in VASP, to screen a proposed structure, 28 runs (107 to 109 atoms): 514 to 1,652 s each on 16 vCPUs (AMD EPYC, Intel Xeon).", "a r²SCAN relaxation in VASP, with the guest's force constants, 6 runs (108 to 109 atoms): 1,710 to 2,571 s each on 32 vCPUs (AMD EPYC, Intel Xeon).", "a r²SCAN search for a saddle in VASP, with the guest's force constants and a descent to its ends, 4 runs (109 atoms): 1,640 to 2,937 s each on 32 vCPUs (AMD EPYC).", "a r²SCAN search for a saddle in VASP, from an elastic band, with the guest's force constants and a descent to its ends, 2 runs (109 atoms): 7,959 to 9,999 s each on 32 vCPUs (AMD EPYC, Intel Xeon).", "PBEsol single points in VASP, with and without spin, 4 runs (108 to 109 atoms): 1,983 to 2,494 s each on 16 vCPUs (AMD EPYC).", "a search for single sites' forms with the learned potential PET-MAD-S 1.6, which only proposes structures, 2 runs (107 atoms): 252 to 267 s each on 4 vCPUs (AMD EPYC).", "a search for single sites' forms with the learned potential PET-OMat-S 1.0, which only proposes structures, 2 runs (107 atoms): 87 to 129 s each on 4 vCPUs (AMD EPYC).", "a r²SCAN relaxation in VASP, 3 runs (107 atoms): 808 to 8,146 s each on 32 vCPUs (AMD EPYC, Intel Xeon).", "a search for the guest's forms at a vacancy with the learned potential PET-MAD-S 1.6, which only proposes structures, 4 runs (108 atoms): 191 to 328 s each on 8 vCPUs (AMD EPYC).", "a search for the guest's forms at a vacancy with the learned potential PET-OMat-S 1.0, which only proposes structures, 2 runs (108 atoms): 120 to 128 s each on 8 vCPUs (AMD EPYC)."]}